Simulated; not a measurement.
{"property": "how strain changes a point defect's energies", "host": "α-Al2O3", "formula": "Al2O3", "defect": "Hf on a site of Al paired with La on a site of Al", "symbol": "Hf_Al–La_Al", "method": "Plane-wave PAW DFT, in a supercell of 190 sites with one k-point away from Γ, Gaussian smearing of 0.01 eV and no symmetry, at 0 K and without vibrations, dispersion or spin–orbit coupling. Each charge starts from its own lowest site, structure and spin, which a search of many sites, rebonded shapes and random moves had found in r²SCAN and HSE06, without strain and with an older build. HSE06 relaxed the atoms to 0.005 eV/Å without strain, and to 0.01 at each strain of the series. DD-r²SCAN and r²SCAN each moved the atoms again, without strain. Each method has its own lattice and elastic constants, and its cutoff's middle is 510 eV in HSE06, 570 eV in DD-r²SCAN and 570 eV in r²SCAN. DD-r²SCAN is a dielectric-dependent global hybrid on r²SCAN, whose 32.2% of exact exchange is the inverse of r²SCAN's optical permittivity. G₀W₀ gives only the slope of the host's gap, on r²SCAN's orbitals and lattice and among 4×4×4 k-points. Each relaxed cell was searched for lower electronic states, with an open shell's net spin held. A strained one starts from the unstrained structure and magnetic order, so another form may come lower under strain. Dipoles come from the stress less the perfect supercell's, averaged over the defect's own symmetry. Charged formation energies have Kumagai and Oba's correction, with r²SCAN's static permittivity and its slope in the strain. Their dipoles take the band edge's own slope, in place of the program's estimated offset.", "known_error": "Against measurements, and as a share of their mean size, HSE06 missed the volumes of 12 dopants in Si, Ge, GaAs and diamond by 20% on average, the pressure shifts of 16 levels in Si, Ge, GaAs and InP by 19%, and the traceless dipoles of 6 defects in Si and diamond by 26%, with every clear sign right. Most of those levels' shifts are largely the band's own. No other host was checked, and so no oxide or nitride.", "definitions": "Strain and stress are positive in tension. The conventional cell's a lies along x and its b in the plane of x and y, and tensors are listed as xx, yy, zz, yz, xz and xy. The elastic dipole is minus the formation energy's slope in the strain, with the atoms' chemical potentials fixed. The relaxation volume is that energy's slope in the pressure, where 1 Å³ is 6.24 meV/GPa. It's the crystal's change of volume at a fixed number of sites. An atom's listed neighbours are only its nearest, and may leave out bonds that are over about a tenth longer. A charged defect's values depend on where its electrons go, and have the Fermi level tied to the valence band's top unless they name the conduction band. Where a strain splits either edge, dipoles and slopes take its mean, while the series takes the highest valence state and the lowest conduction one. Under biaxial strain the crystal is a film on the named plane with a free face, and under uniaxial stress a bar along the named direction with free sides, both by linear elasticity. Slopes are for the printed orientation under each equivalent plane or direction. The series takes at each sign the one that lowers the energy most, as if the defect could turn. Each charge is oriented and turned by itself, so the difference of two charges' printed slopes needn't be a level's. The values hold only for the printed form and its copies under the host's symmetry. Any form on an unlike site or along an unlike bond wasn't strained, though it can lie close in energy and have slopes of the other sign.", "notes": ["By the search it can also take the charge -2, +2 and +3, at which it wasn't strained.", "All the methods share a supercell and k-point that needn't have the host's symmetry. Where an unpaired electron has nearly equal orbitals to choose from, that can pick one or turn the dipole."], "host_crystal": {"space_group": "R-3c", "a_b_c_Å": {"HSE06": [4.753, 4.753, 12.98], "DD-r²SCAN": [4.719, 4.719, 12.89], "r²SCAN": [4.759, 4.759, 12.996]}, "volume_per_atom_Å3": {"HSE06": 8.46, "DD-r²SCAN": 8.29, "r²SCAN": 8.5}, "bulk_modulus_GPa": {"HSE06": 258, "DD-r²SCAN": 277, "r²SCAN": 255}, "elastic_constants_in_HSE06_GPa": {"C11": 500, "C12": 166, "C13": 121, "C14": 21, "C24": -21, "C33": 503, "C44": 150, "C56": 21, "C66": 167}, "band_gap_eV": {"HSE06": 8.17, "DD-r²SCAN": 10.51, "r²SCAN": 7.15}, "gap_under_pressure_meV_per_GPa": {"HSE06": 51.3, "DD-r²SCAN": 50.2, "r²SCAN": 49.6, "G₀W₀": 56.8}, "dipole_to_add_per_unit_charge_for_the_conduction_band_in_HSE06_eV": [17.6, 17.6, 5.3, 0.0, 0.0, 0.0]}, "states": [{"charge": 1, "net_spin_μB": 0, "structure_in_HSE06": {"point_group_within_0.1_Å": "3", "in_words": "One La has 3 O at 2.13 Å, 3 O at 2.54 Å, 3 O at 2.77 Å and 6 Al at 3.07 to 3.08 Å, and lies 0.64 Å from a site of Al, which in the perfect crystal has 6 neighbours at a mean 1.91 Å. One Hf has 6 O at 2.00 to 2.07 Å and 3 Al at 2.89 Å, and lies on a site of Al, which in the perfect crystal has 6 neighbours at a mean 1.91 Å. The host's other largest moves are O by 0.47 Å, O by 0.47 Å and O by 0.47 Å.", "nearest_atoms_Å": ["La 0.00 0.00 -1.64", "Hf 0.00 0.00 1.64", "O -0.80 1.60 2.54", "O -0.99 -1.49 2.54", "O 1.79 -0.11 2.54", "O -1.61 0.00 0.33", "O 0.80 -1.40 0.33", "O 0.81 1.39 0.33", "O -0.97 -1.88 -1.85", "O 2.12 0.10 -1.85", "O -1.15 1.78 -1.85", "O 0.72 1.44 -3.89", "O -1.60 -0.09 -3.89", "O 0.88 -1.34 -3.89", "Al -2.48 -1.42 1.16", "Al 2.47 -1.44 1.16", "Al 0.01 2.85 1.16", "Al -2.46 1.44 -0.50", "Al -2.50 -1.44 -2.71", "Al -0.02 -2.85 -0.50"]}, "Bader_charges_and_volumes_in_HSE06": "La +2.09 e and 14.6 Å³; Hf +2.74 e and 9.2 Å³; the perfect host's Al +2.59 e and 3.1 Å³; the perfect host's O -1.72 e and 12.0 Å³", "elastic_dipole_eV": {"HSE06": [49.8, 49.8, 38.2, 0.0, 0.0, 0.0], "DD-r²SCAN": [53.7, 53.7, 40.7, 0.0, 0.0, 0.0], "r²SCAN": [49.9, 49.9, 38.5, 0.0, 0.0, 0.0]}, "relaxation_volume_Å3": {"HSE06": 28.4, "DD-r²SCAN": 28.4, "r²SCAN": 28.8}, "relaxation_volume_with_the_Fermi_level_at_the_conduction_band_Å3": {"HSE06": 36.6, "DD-r²SCAN": 36.5, "r²SCAN": 36.7}, "slopes_of_the_formation_energy": {"meV_per_%_of_biaxial_strain": {"(0 0 1)": {"HSE06": -812, "DD-r²SCAN": -878, "r²SCAN": -815}}, "meV_per_%_of_strain_under_uniaxial_stress": {"[1 0 0], [0 1 0], [1 1 0]": {"HSE06": -284, "DD-r²SCAN": -310, "r²SCAN": -288}}}}, {"charge": 0, "net_spin_μB": 1, "structure_in_HSE06": {"point_group_within_0.04_Å": "3", "in_words": "One La has 3 O at 2.15 Å, 3 O at 2.48 Å, 3 O at 2.97 Å, 1 Hf at 3.00 Å and 3 Al at 3.02 Å, and lies 0.42 Å from a site of Al, which in the perfect crystal has 6 neighbours at a mean 1.91 Å. One Hf has 6 O at 2.06 to 2.11 Å and 3 Al at 2.89 Å, and lies on a site of Al, which in the perfect crystal has 6 neighbours at a mean 1.91 Å. The host's other largest moves are O by 0.46 Å, O by 0.46 Å and O by 0.46 Å. The largest moments, in μB, are 0.54 on Hf and 0.17 on La.", "nearest_atoms_Å": ["La 0.00 0.00 -1.50", "Hf 0.00 0.00 1.50", "O -0.80 1.65 2.44", "O -1.03 -1.52 2.44", "O 1.83 -0.13 2.44", "O -1.72 0.02 0.28", "O 0.84 -1.50 0.28", "O 0.88 1.48 0.28", "O -0.95 -1.88 -1.95", "O 2.10 0.11 -1.95", "O -1.15 1.77 -1.95", "Al -2.48 -1.42 1.10", "Al 2.47 -1.44 1.10", "Al 0.01 2.86 1.10", "O 0.72 1.45 -3.99", "O -1.62 -0.10 -3.99", "O 0.90 -1.35 -3.99", "Al -2.49 1.45 -0.58", "Al -0.01 -2.88 -0.58", "Al 2.50 1.43 -0.58"]}, "Bader_charges_and_volumes_in_HSE06": "La +1.98 e and 15.1 Å³; Hf +2.30 e and 10.5 Å³", "elastic_dipole_eV": {"HSE06": [57.5, 57.5, 32.3, 0.0, 0.0, 0.0], "DD-r²SCAN": [62.0, 62.0, 34.2, 0.0, 0.0, 0.0], "r²SCAN": [57.5, 57.5, 32.1, 0.0, 0.0, 0.0]}, "relaxation_volume_Å3": {"HSE06": 30.2, "DD-r²SCAN": 30.2, "r²SCAN": 30.4}, "slopes_of_the_formation_energy": {"meV_per_%_of_biaxial_strain": {"(0 0 1)": {"HSE06": -994, "DD-r²SCAN": -1075, "r²SCAN": -998}}, "meV_per_%_of_strain_under_uniaxial_stress": {"[1 0 0], [0 1 0], [1 1 0]": {"HSE06": -348, "DD-r²SCAN": -379, "r²SCAN": -352}}}}, {"charge": -1, "net_spin_μB": 2, "structure_in_HSE06": {"point_group_within_0.04_Å": "1", "in_words": "One La has 3 O at 2.18 to 2.21 Å, 3 O at 2.42 to 2.49 Å, 1 Hf at 2.75 Å and 4 Al at 2.99 to 3.16 Å, and lies 0.38 Å from a site of Al, which in the perfect crystal has 6 neighbours at a mean 1.91 Å. One Hf has 6 O at 2.06 to 2.22 Å, 1 La at 2.75 Å and 3 Al at 2.82 to 2.90 Å, and lies on a site of Al, which in the perfect crystal has 6 neighbours at a mean 1.91 Å. The host's other largest moves are O by 0.57 Å, O by 0.44 Å, O by 0.44 Å and O by 0.32 Å. The largest moments, in μB, are 0.97 on Hf and 0.44 on La.", "nearest_atoms_Å": ["La 0.00 1.30 -0.45", "Hf 0.00 -1.30 0.45", "O -0.94 0.22 1.49", "O 1.88 -1.49 1.27", "O 1.01 -0.48 -1.19", "O -1.12 -2.87 1.32", "O -1.59 -1.43 -1.03", "O -2.13 1.49 -0.94", "O 1.13 3.13 -0.95", "O 0.76 -2.79 -1.01", "O 1.54 1.53 1.40", "O -0.87 2.76 1.37", "Al 0.06 -1.46 -2.37", "Al 2.39 -2.76 -0.12", "Al -2.45 -2.75 -0.08", "Al 2.41 2.84 0.44", "Al -2.47 2.77 0.46", "Al -0.10 1.44 2.56", "Al -2.52 -0.05 -1.80"]}, "Bader_charges_and_volumes_in_HSE06": "La +1.76 e and 15.6 Å³; Hf +1.92 e and 11.4 Å³", "elastic_dipole_eV": {"HSE06": [64.9, 56.8, 41.1, 6.1, -6.5, -0.8], "DD-r²SCAN": [69.7, 60.8, 43.9, 6.6, -7.0, -1.0], "r²SCAN": [64.7, 56.6, 40.6, 6.2, -6.6, -0.8]}, "relaxation_volume_Å3": {"HSE06": 33.5, "DD-r²SCAN": 33.4, "r²SCAN": 33.6}, "relaxation_volume_with_the_Fermi_level_at_the_conduction_band_Å3": {"HSE06": 25.2, "DD-r²SCAN": 25.3, "r²SCAN": 25.7}, "slopes_of_the_formation_energy": {"meV_per_%_of_biaxial_strain": {"(0 0 1)": {"HSE06": -1018, "DD-r²SCAN": -1094, "r²SCAN": -1022}}, "meV_per_%_of_strain_under_uniaxial_stress": {"[1 0 0]": {"HSE06": -398, "DD-r²SCAN": -431, "r²SCAN": -401}, "[0 1 0]": {"HSE06": -334, "DD-r²SCAN": -363, "r²SCAN": -338}, "[1 1 0]": {"HSE06": -338, "DD-r²SCAN": -363, "r²SCAN": -342}}}}], "levels": [{"transition": "(+1/0)", "above_the_valence_band_eV": {"HSE06": 6.66, "DD-r²SCAN": 7.78, "r²SCAN": 5.76}, "growth_of_its_distance_from_the_valence_band_meV_per_GPa": {"HSE06": 11, "DD-r²SCAN": 11, "r²SCAN": 10}, "growth_of_its_distance_from_the_conduction_band_meV_per_GPa": {"HSE06": 40, "DD-r²SCAN": 39, "r²SCAN": 39}}, {"transition": "(0/-1)", "notes": ["These charges' lowest forms are different centres, on unlike sites, along unlike axes or with their parts exchanged. So this level and its shifts hold only if the defect can move from one to the other."], "above_the_valence_band_eV": {"HSE06": 7.39, "DD-r²SCAN": 8.61, "r²SCAN": 6.54}, "growth_of_its_distance_from_the_valence_band_meV_per_GPa": {"HSE06": 21, "DD-r²SCAN": 20, "r²SCAN": 20}, "growth_of_its_distance_from_the_conduction_band_meV_per_GPa": {"HSE06": 31, "DD-r²SCAN": 30, "r²SCAN": 30}}], "agreement_of_the_methods": "Each of the defect's volumes and slopes has 3 methods. Of the 17 that aren't close to zero, they agree on every sign, and their range is a median 7% of the largest size. They agree on the order of the charges' volumes.", "series_in_HSE06": {"hydrostatic_pressure": {"volume_change_%": [-1.5, 0.0, 1.5], "pressure_GPa": [3.99, 0.0, -3.74], "band_gap_eV": [8.369, 8.17, 7.973], "charge_+1": {"change_in_formation_energy_meV": [694, 0, -673], "the_same_at_the_conduction_band_meV": [893, 0, -870], "mean_distance_from_La_to_its_3_nearest_O_Å": [2.122, 2.131, 2.139], "mean_distance_from_Hf_to_its_6_nearest_O_Å": [2.03, 2.037, 2.045]}, "charge_0": {"change_in_formation_energy_meV": [738, 0, -718], "mean_distance_from_La_to_its_3_nearest_O_Å": [2.145, 2.155, 2.165], "mean_distance_from_Hf_to_its_6_nearest_O_Å": [2.078, 2.087, 2.095]}, "charge_-1": {"change_in_formation_energy_meV": [817, 0, -798], "mean_distance_from_La_to_its_5_nearest_O_Å": [2.273, 2.282, 2.291], "mean_distance_from_Hf_to_its_6_nearest_O_Å": [2.112, 2.121, 2.13]}, "(+1/0)_above_the_valence_band_eV": [6.701, 6.657, 6.612], "(0/-1)_between_different_centres_above_the_valence_band_eV": [7.464, 7.385, 7.305]}, "biaxial_strain_on_(0 0 1)": {"strain_%": [-2.0, -1.0, 0.0, 1.0, 2.0], "stress_GPa": [-13.01, -6.29, 0.0, 5.88, 11.37], "volume_change_per_unit_strain": 1.52, "band_gap_eV": [8.594, 8.408, 8.17, 7.843, 7.519], "rise_of_the_valence_top_beyond_its_mean_slope_meV": [222, 88, 0, -2, -6], "charge_+1": {"change_in_formation_energy_meV": [1915, 916, 0, -794, -1557], "the_same_at_the_conduction_band_meV": [2339, 1154, 0, -1121, -2208], "mean_distance_from_La_to_its_3_nearest_O_Å": [2.105, 2.118, 2.131, 2.144, 2.157], "mean_distance_from_Hf_to_its_6_nearest_O_Å": [2.019, 2.028, 2.037, 2.046, 2.056]}, "charge_0": {"change_in_formation_energy_meV": [2048, 1009, 0, -979, -1927], "mean_distance_from_La_to_its_3_nearest_O_Å": [2.133, 2.144, 2.155, 2.167, 2.178], "mean_distance_from_Hf_to_its_6_nearest_O_Å": [2.065, 2.076, 2.087, 2.097, 2.108]}, "charge_-1": {"change_in_formation_energy_meV": [1852, 941, 0, -1007, -1988], "mean_distance_from_La_to_its_5_nearest_O_Å": [2.258, 2.27, 2.282, 2.294, 2.305], "mean_distance_from_Hf_to_its_6_nearest_O_Å": [2.099, 2.11, 2.121, 2.133, 2.145]}, "(+1/0)_above_the_valence_band_eV": [6.79, 6.75, 6.657, 6.472, 6.286], "(0/-1)_between_different_centres_above_the_valence_band_eV": [7.189, 7.317, 7.385, 7.357, 7.324]}, "uniaxial_stress_along_[1 0 0]_unless_another_is_named": {"strain_%": [-1.0, 0.0, 1.0], "stress_GPa": [-4.3, 0.0, 4.23], "volume_change_per_unit_strain": 0.53, "band_gap_eV": [8.242, 8.17, 8.053], "rise_of_the_valence_top_beyond_its_mean_slope_meV": [40, 0, 0], "charge_+1": {"change_in_formation_energy_meV": [327, 0, -281], "the_same_at_the_conduction_band_meV": [399, 0, -398], "mean_distance_from_La_to_its_3_nearest_O_Å": [2.126, 2.131, 2.135], "mean_distance_from_Hf_to_its_6_nearest_O_Å": [2.034, 2.037, 2.041]}, "charge_0": {"change_in_formation_energy_meV": [349, 0, -347], "mean_distance_from_La_to_its_3_nearest_O_Å": [2.151, 2.155, 2.159], "mean_distance_from_Hf_to_its_6_nearest_O_Å": [2.083, 2.087, 2.09]}, "charge_-1": {"direction": ["[0 1 0]", null, "[1 0 0]"], "change_in_formation_energy_meV": [292, 0, -404], "mean_distance_from_La_to_its_5_nearest_O_Å": [2.28, 2.282, 2.288], "mean_distance_from_Hf_to_its_6_nearest_O_Å": [2.117, 2.121, 2.126]}, "(+1/0)_above_the_valence_band_eV": [6.679, 6.657, 6.591], "(0/-1)_between_different_centres_above_the_valence_band_eV": [7.328, 7.385, 7.328]}}, "run_times": ["HSE06 relaxation and search for lower states of the perfect supercell, in the DFT code (190 atoms): 35 s on one H200.", "HSE06 relaxation and search for lower states, in the DFT code, 3 runs (190 atoms): 29 to 43 s each on one H100.", "HSE06 relaxations and searches for lower states under strain of the perfect supercell, in the DFT code (190 atoms): 43 s on one H100.", "HSE06 relaxations and searches for lower states under strain of the perfect supercell, in the DFT code, 3 runs (190 atoms): 38 to 74 s each on one H200.", "HSE06 relaxations and searches for lower states under strain, in the DFT code, 3 runs (190 atoms): 179 to 238 s each on one H100.", "DD-r²SCAN relaxation and search for lower states of the perfect supercell, in the DFT code (190 atoms): 36 s on one H200.", "DD-r²SCAN relaxation and search for lower states, in the DFT code, 3 runs (190 atoms): 47 to 62 s each on one H100.", "r²SCAN relaxation and search for lower states of the perfect supercell, in the DFT code (190 atoms): 118 s on 8 vCPUs (AMD EPYC).", "r²SCAN relaxation and search for lower states, in the DFT code, 3 runs (190 atoms): 188 to 358 s each on 8 vCPUs (AMD EPYC 9755)."]}